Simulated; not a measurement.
{"series": "Local modes of Sc_Hf–Si_Hf in polar orthorhombic HfO₂, by charge", "what_changes": "the charge", "about": "These values are gathered from the members' own records, and the series may have further members that aren't given here. A pair of members is compared in the methods that have both. The methods disagree on it if two put it in opposite orders, each by more than any stated margin, and it's otherwise too close to tell if one is within that margin. Signs are counted likewise. A percentage is null where the mean size is within the margin. Agreement between methods doesn't show that they're right.", "quantities": [{"quantity": "the harmonic wavenumber of the highest local vibrational mode of the defect's light atoms and their neighbours, in cm⁻¹", "methods_and_checks": ["Plane-wave PAW DFT in VASP, by finite displacements, in cells of 64 to 224 sites. Each method relaxes the defect itself, on one fixed lattice. A mode counts as local only outside the host's phonon bands, so a defect with none may still vibrate faster than one whose mode lies in a gap between them. Another method's value is for the mode that is highest in r²SCAN, though it may not be that method's own highest. It's r²SCAN's value times their ratio, which may be from a smaller cell or fewer k-points. A small v is a vacancy. For modes of heavier atoms, r²SCAN passed a check against 45 measured lines in semiconductors, with none in an oxide. It found no mode for one. Its harmonic values of the rest were 2.0% off on average and 9% at worst, and its changes between defects in one host were 8% off, with the right sign in 269 of the 270 that were over 3%. HSE06 was about 2% off, and PBEsol and RPBE 3 to 4% too low."], "members": [{"member": "-2", "note": "In r²SCAN it lies 6% above the host's phonon bands, but so near them that the longest longitudinal optical waves, which the cell lacks, may reach it. The light atom with the largest share is Si (19%), which is nearest to O at 1.68 Å and O at 1.69 Å.", "r²SCAN": 831.0, "HSE06": 840.0, "PBEsol": 779.0, "RPBE": 787.0}, {"member": "-1", "note": "In r²SCAN it lies 8% above the host's phonon bands. The light atom with the largest share is Si (31%), which is nearest to O at 1.67 Å and O at 1.67 Å. Its form may be metastable in r²SCAN.", "r²SCAN": 850.0, "HSE06": 862.0}], "agreement": {"margin": 10.0, "all methods": {"on_each_member's_sign": {"agree": 2, "disagree": 0}, "on_each_pair's_order": {"agree": 1, "disagree": 0}}, "HSE06 against r²SCAN": {"on_each_member's_sign": {"agree": 2, "disagree": 0}, "on_each_pair's_order": {"agree": 1, "disagree": 0}, "mean_difference": 10.5, "mean_absolute_difference_as_percent_of_the_mean_size": 1.2, "mean_absolute_difference_in_changes_between_members_as_percent_of_their_mean_size": 15.8}}}]}